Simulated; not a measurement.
{"series": "Guests at the Σ7 (111) twist boundary of Cu (fcc)", "what_changes": "the guest", "about": "These values are gathered from the members' own records, and the series may have further members that aren't given here. A pair of members is compared in the methods that have both. The methods disagree on it if two put it in opposite orders, each by more than any stated margin, and it's otherwise too close to tell if one is within that margin. Signs are counted likewise. A percentage is null where the mean size is within the margin. Agreement between methods doesn't show that they're right.", "quantities": [{"quantity": "segregation energy, in eV: the guest's lowest form at the boundary less its lowest in the bulk, so negative where it's bound", "methods_and_checks": [{"for": ["H", "B", "C", "N", "O", "Mg", "Al", "Si", "S", "Cl", "Ti", "Ni", "Zn", "Zr", "Ru", "Pd", "Ag", "In", "Ta", "Bi"], "about": "r²SCAN relaxations, from a learned potential's search, with the other methods as single points on those structures, scaled to their own lattices. They're at 0 K, with one guest in a small periodic cell. In our tests on 14 cases in metals, twice the area moved the lowest segregation energy by 0.04 eV on average (6% of the mean size, and at most 0.20 eV), and the change in the work of separation by 0.05 eV on average (5% of the mean size, and at most 0.39 eV). Harder searches on other potentials found a form over 0.05 eV lower, in the bulk or at the boundary, in none of 40 random cases, and on the faces in 1 of 40. This sort missed its lab check, of segregation energies in metals. Differences between guests' enthalpies in one metal were off by 0.43 eV, or 139% of their measured size. The median of three of our higher-energy boundaries stood for a polycrystal. Ours is the lowest site's energy at 0 K, while a measurement is made hot, and averages over many sites."}, {"for": ["Mn", "Co"], "about": "r²SCAN relaxations, from a learned potential's search, with the other methods as single points on those structures, scaled to their own lattices. They're at 0 K, with one guest in a small periodic cell. In our tests on 14 cases in metals, twice the area moved the lowest segregation energy by 0.04 eV on average (6% of the mean size, and at most 0.20 eV), and the change in the work of separation by 0.05 eV on average (5% of the mean size, and at most 0.39 eV). Harder searches on other potentials found a form over 0.05 eV lower, in the bulk or at the boundary, in none of 40 random cases, and on the faces in 1 of 40. This sort missed its lab check, of segregation energies in metals. Differences between guests' enthalpies in one metal were off by 0.43 eV, or 139% of their measured size. The median of three of our higher-energy boundaries stood for a polycrystal. Ours is the lowest site's energy at 0 K, while a measurement is made hot, and averages over many sites."}], "members": [{"member": "H", "r²SCAN": -0.16, "PBEsol": -0.16, "RPBE": -0.11}, {"member": "B", "r²SCAN": -0.59, "PBEsol": -0.61, "RPBE": -0.48}, {"member": "C", "r²SCAN": -0.58, "PBEsol": -0.58, "RPBE": -0.46}, {"member": "N", "r²SCAN": -0.66, "PBEsol": -0.67, "RPBE": -0.54}, {"member": "O", "r²SCAN": -0.79, "PBEsol": -0.81, "RPBE": -0.67}, {"member": "Mg", "r²SCAN": -0.21, "PBEsol": -0.22, "RPBE": -0.17}, {"member": "Al", "RPBE": -0.05}, {"member": "Si"}, {"member": "S", "r²SCAN": -0.53, "PBEsol": -0.49, "RPBE": -0.44}, {"member": "Cl", "r²SCAN": -0.61, "PBEsol": -0.56, "RPBE": -0.5}, {"member": "Ti", "r²SCAN": -0.22, "PBEsol": -0.21, "RPBE": -0.17}, {"member": "Mn", "r²SCAN": -0.06, "PBEsol": -0.01, "RPBE": -0.02}, {"member": "Co", "r²SCAN": 0.0, "PBEsol": 0.02, "RPBE": 0.0}, {"member": "Ni", "r²SCAN": 0.02, "PBEsol": 0.02, "RPBE": 0.01}, {"member": "Zn", "r²SCAN": -0.06, "PBEsol": -0.07, "RPBE": -0.05}, {"member": "Zr", "r²SCAN": -0.59, "PBEsol": -0.56, "RPBE": -0.47}, {"member": "Ru", "r²SCAN": 0.02, "PBEsol": 0.02, "RPBE": 0.04}, {"member": "Pd", "r²SCAN": -0.02, "PBEsol": -0.01, "RPBE": 0.0}, {"member": "Ag", "r²SCAN": -0.18, "PBEsol": -0.16, "RPBE": -0.14}, {"member": "In", "r²SCAN": -0.27, "PBEsol": -0.27, "RPBE": -0.22}, {"member": "Ta", "r²SCAN": -0.34, "PBEsol": -0.32, "RPBE": -0.23}, {"member": "Bi", "r²SCAN": -0.53, "PBEsol": -0.54, "RPBE": -0.45}]}, {"quantity": "change in the ideal work of separation, in eV for each guest, when the boundary is parted into two free faces, with the guest in its lowest form on or just under either face", "methods_and_checks": [{"for": ["H", "B", "C", "N", "O", "Mg", "Al", "Si", "S", "Cl", "Ti", "Ni", "Zn", "Zr", "Ru", "Pd", "Ag", "In", "Ta", "Bi"], "about": "r²SCAN relaxations, from a learned potential's search, with the other methods as single points on those structures, scaled to their own lattices. They're at 0 K, with one guest in a small periodic cell. In our tests on 14 cases in metals, twice the area moved the lowest segregation energy by 0.04 eV on average (6% of the mean size, and at most 0.20 eV), and the change in the work of separation by 0.05 eV on average (5% of the mean size, and at most 0.39 eV). Harder searches on other potentials found a form over 0.05 eV lower, in the bulk or at the boundary, in none of 40 random cases, and on the faces in 1 of 40. This sort passed its lab check, of the sign of a guest's effect on cohesion in metals. Most of those measurements are loose, and the size of the change is unchecked."}, {"for": ["Mn", "Co"], "about": "r²SCAN relaxations, from a learned potential's search, with the other methods as single points on those structures, scaled to their own lattices. They're at 0 K, with one guest in a small periodic cell. In our tests on 14 cases in metals, twice the area moved the lowest segregation energy by 0.04 eV on average (6% of the mean size, and at most 0.20 eV), and the change in the work of separation by 0.05 eV on average (5% of the mean size, and at most 0.39 eV). Harder searches on other potentials found a form over 0.05 eV lower, in the bulk or at the boundary, in none of 40 random cases, and on the faces in 1 of 40. This sort passed its lab check, of the sign of a guest's effect on cohesion in metals. Most of those measurements are loose, and the size of the change is unchecked."}], "members": [{"member": "H", "r²SCAN": -0.61, "PBEsol": -0.52, "RPBE": -0.53}, {"member": "B", "r²SCAN": 0.25, "PBEsol": 0.27, "RPBE": 0.28}, {"member": "C", "r²SCAN": 0.26, "PBEsol": 0.28, "RPBE": 0.22}, {"member": "N", "r²SCAN": -0.02, "PBEsol": -0.06, "RPBE": -0.16}, {"member": "O", "r²SCAN": -1.1, "PBEsol": -1.21, "RPBE": -1.17}, {"member": "Mg", "r²SCAN": -0.4, "PBEsol": -0.42, "RPBE": -0.19}, {"member": "Al", "r²SCAN": -0.11, "PBEsol": -0.11, "RPBE": 0.02}, {"member": "Si", "r²SCAN": -0.35, "PBEsol": -0.29, "RPBE": -0.23}, {"member": "S", "r²SCAN": -1.69, "PBEsol": -1.47, "RPBE": -1.56}, {"member": "Cl", "r²SCAN": -3.21, "PBEsol": -3.02, "RPBE": -2.93}, {"member": "Ti", "r²SCAN": 0.05, "PBEsol": 0.04, "RPBE": 0.0}, {"member": "Mn", "r²SCAN": -0.06}, {"member": "Co", "r²SCAN": 0.01, "PBEsol": 0.03, "RPBE": 0.01}, {"member": "Ni", "r²SCAN": 0.01, "PBEsol": 0.01, "RPBE": 0.01}, {"member": "Zn", "r²SCAN": -0.2, "PBEsol": -0.19, "RPBE": -0.16}, {"member": "Zr", "r²SCAN": 0.21, "PBEsol": 0.24, "RPBE": 0.46}, {"member": "Ru", "PBEsol": 0.1, "RPBE": 0.07}, {"member": "Pd", "r²SCAN": -0.18, "PBEsol": -0.15, "RPBE": -0.15}, {"member": "Ag", "r²SCAN": -0.42, "PBEsol": -0.39, "RPBE": -0.37}, {"member": "In", "r²SCAN": -0.99, "PBEsol": -0.94, "RPBE": -0.81}, {"member": "Ta", "RPBE": 0.02}, {"member": "Bi", "r²SCAN": -2.25, "PBEsol": -2.07, "RPBE": -1.78}]}]}